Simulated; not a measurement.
{"film": "amorphous In–Sn oxide (In:Sn = 9:1)", "defect": "one H in an oxygen vacancy", "series": "Single H atoms in oxygen vacancies in amorphous In–Sn oxide (In:Sn = 9:1), from site to site", "method": "Plane-wave PAW DFT in our DFT code, at the one k-point (¼, ¼, ¼) and at the film's own fixed lattice. r²SCAN found the structures, with the middle of a smooth cutoff at 330 eV in the searches and then at 540 eV. HSE06, DD-PBE0 and HISS are single points at those structures, at 510 eV. DD-PBE0 has 1/ε∞ = 0.242 of exact exchange, by the film's calculated ε∞, and HISS is a double range-separated hybrid. An even number of electrons was relaxed without spin, and then tested for a lower magnetic state in r²SCAN, but in the hybrids only at saddles with a narrow gap. \"HSE06, relaxed\" is no single point, but has each structure converged again in HSE06. At each charge DFT relaxed starting structures about the site, and for a full shell that stayed there a learned potential proposed more. The lowest form at the site was taken, which needn't be the lowest in the cell. Where hops were searched, it then settled, step by step, into any lower minimum that it reaches with its electrons kept, either over less than 0.2 eV or, if that minimum is no hop away, by a way no higher than its lowest hop. Values are for the settled form unless they say otherwise. Only forms with the H on metal were searched, and a hydroxyl beside trapped electrons may lie lower, as one did by 1.1 eV in r²SCAN in a cell of amorphous SnO₂. Further electrons count as the defect's if a metal within 4.2 Å of the H has a good share of them, so their trap may be a new bond beside it. Some starts at −1 moved metals, an O or the H by 1 to 3 Å to make room for one, and how fast such a form arises is unknown. The learned potential followed up only the first round of those starts, and only where that gave a new or lower form. A hop moves an O or H by over 1.5 Å to another site, or changes what an H is bonded to. It keeps any trapped electrons at every minimum and saddle on its way, and in r²SCAN has a barrier back of at least 0.15 eV. Its barrier is r²SCAN's highest saddle over the start, with no zero-point energy or correction for images. Where it has several, those within 0.1 eV of that one were tested too, and some lower ones, as where its prefactor is large. Its rate adds the waiting time over any of them that lengthens the wait by a quarter or more in some method. An untested one may still be the slowest. A rate is along that one way, and counts no time in any minimum but the start. A hop's end may fall further. A single hop may be undone, so these aren't the activation energies of diffusion. Climbing-image nudged elastic bands (NEBs) ran towards the likeliest neighbouring minima. A saddle was sought at each hump, and any that converged was relaxed down both sides, until saddles, or NEBs with no hump, joined the two ends, or a few rounds had run. The lowest hops found are given, with each sort of end in turn. Rates are from harmonic transition-state theory with quantum modes and no thermal expansion, times Skodje and Truhlar's tunnelling factor for a parabolic barrier. A prefactor is one saddle's rate divided by exp(−barrier/kT), so it includes the zero-point energy, which the barrier leaves out. Every method's rate has r²SCAN's prefactor, in which any other mode within 15 cm⁻¹ of zero counts as 15. The modes are the whole cell's, at the lower cutoff. Structures and charges are r²SCAN's. A metal counts as bonded to O and to H within 2.65 and 2.45 Å for In and 2.6 and 2.35 Å for Sn. A bond to O is broken or made if it passes that by 0.15 Å on both sides. Coordinates are in Å from the O, the vacant site, the H or the middle of two H.", "film's_making": "The film is modelled by 6 cubic and periodic cells of 153 atoms, with no surface and no hydrogen of their own. They're fully oxidised (In at +3, Sn at +4), so no cation dopes them, and they have no carriers. A learned potential cooled each from a melt, at 30 K/ps from 1,900 to 700 K, at no pressure. Its cations began mixed at random, and cells so small can't show whether they would separate. 6 more of this film's cells were dropped for beginning to crystallise. r²SCAN relaxed the cells to zero pressure, though a cube keeps a shear stress, mostly of 1 to 2 GPa, and aged them: it put a vacancy (neutral, and +2) or a proton at each O, or a hydride beside each metal atom, relaxed, undid that and relaxed again, and kept forms that were over 0.04 eV lower with no O–O or metal–metal bond. A wider search can still find lower ones. A sputtered or ALD film isn't made so, and its structure may differ.", "known_errors": "A random sample of defects was repeated, across some tens of amorphous oxides of In or Sn with various other cations. At the same structures, 55 r²SCAN barriers differed in VASP by 0.04 eV (root mean square; 5% of their mean). Against the RPA at the same structures, 227 barriers differed by 14% of their mean in r²SCAN, 8% in HSE06, 7% in DD-PBE0 and 18% in HISS (root mean squares). On average r²SCAN's were 7% lower, and HISS's 7% higher. The following tests are of the same methods in amorphous In–Ga–Zn oxides, and not in this film. At 34 sites r²SCAN's search was repeated with twice the effort and another seed. Of their 50 lowest barriers, 37 stayed within 0.05 eV. The rest moved by a median of 24%, and three several-fold, mostly as the defect began in another form. At the full cutoff and with opposite finite differences, 12 hops' r²SCAN prefactors moved by 0.08 of a decade (root mean square; 20%), but the harmonic approximation itself wasn't tested. Converged again in cells eight times as large, in r²SCAN at the lower cutoff, 61 barriers moved by 0.10 eV (root mean square; 12% of their mean), and most where the defect rearranges the film widely. Nine more had saddles whose filled level lay over r²SCAN's conduction edge or within 0.3 eV of it, and at least four of those ionised. Even with their electrons kept at the defect, the nine fell by 25% on average (17% in HSE06 at those structures), and two by over 75%.", "lab_check": "Nothing that this method gives for defects in this film has been checked against measurements. Against six measured amorphous oxides with Sn or Mg, HSE06's gaps were on average 31% too narrow, and HISS's and DD-PBE0's 12 and 15% off (root mean squares). What follows is of the same method in oxides of In, Ga and Zn alone. We found no measured barrier or rate that is known to be this defect's, so these values are unchecked. Models of films' anneals and transistors' drift that were built on like calculations have missed their tests against measurements.", "cell": {"atoms": "In54 Sn6 O93", "side_Å": 12.55, "film's_density_g/cm³": 6.94}, "site": "cell 5, site 148 (In4), an O that was chosen at random, apart from its cell's others", "charges": [{"charge": "+1", "start": {"vacant_O_site_in_the_perfect_film": {"its_metals_(and_how_many_O_each_has)": "In at 2.13 Å (6 O), In at 2.17 Å (6 O), In at 2.21 Å (6 O), In at 2.31 Å (6 O)", "Bader_charge_e": -1.28, "electron's_potential_energy_over_the_mean_at_O_eV": -0.13}, "hydrogen_is": "H on metal", "hydrogen": [{"nearest_O_Å": 2.681, "its_metals": "In at 1.92 Å (5 O), In at 2.21 Å (5 O)", "Bader_charge_e": -0.49}]}, "search": "36 relaxations at neighbouring places, 17 NEBs and 23 saddles", "ionising": "It can give electrons to the conduction band, as it becomes a hydroxyl. In r²SCAN the lowest such way found has its top 1.49 eV over the start. That is only an upper bound, and has no rate, since the band lies well over its true edge at this k-point.", "hops": [{"hop": "the O about the H rearrange", "saddles_on_the_way": 1, "at_the_highest": "a rearrangement on the way", "H_moves_Å": [1.04], "film's_change": {"furthest_move": "O by 1.70 Å", "move_over_0.5_Å": "3 O", "bonds_broken": "5 In–O", "bonds_made": "4 In–O"}, "saddle": {"its_unstable_mode_moves_most": "O", "hydrogen": [{"nearest_O_Å": 2.652, "its_metals": "In at 1.87 Å (5 O), In at 2.19 Å (5 O)", "Bader_charge_e": -0.47}], "moving_O's_metals": "In at 2.02 Å (5 O), In at 2.13 Å (6 O), In at 2.28 Å (6 O), In at 2.63 Å (6 O)", "atoms_within_3.5_Å_of_the_moving_O_xyz": "O 0.00 0.00 0.00; In 1.21 0.91 1.34; In -0.30 -2.05 -0.49; In -2.13 0.78 -0.18; O -1.25 0.85 -2.12; In 0.76 1.58 -1.96; O -2.28 -1.34 0.10; H 2.72 -0.21 -0.37; O 0.72 -0.68 2.63; O 0.98 2.64 -0.01; In -1.39 -1.03 2.30; O 0.71 -1.63 -2.33; O -1.70 2.10 1.41; O -0.61 -2.84 1.67; O 1.47 -3.09 0.04; In 2.64 -1.83 -1.32", "imaginary_wavenumber_cm⁻¹": 117}, "end": {"hydrogen_is": "H on metal", "hydrogen": [{"nearest_O_Å": 2.408, "its_metals": "In at 1.85 Å (6 O), In at 1.98 Å (5 O)", "Bader_charge_e": -0.41}]}, "end_over_the_start_eV": {"r²SCAN": -0.13, "HSE06": -0.25, "DD-PBE0": -0.24, "HISS": -0.33, "HSE06, relaxed": -0.26}, "barrier_eV": {"r²SCAN": 0.38, "HSE06": 0.38, "DD-PBE0": 0.38, "HISS": 0.43, "HSE06, relaxed": 0.38}, "barrier's_range_across_methods": {"eV": 0.05, "percent_of_their_mean": 12}, "repeats": [{"method": "Exact exchange with RPA correlation in our DFT code, on r²SCAN's orbitals, with a screening cutoff of 200 eV and at the same k-point and structures. The program warns of so coarse a mesh, but in one InGaZnO₄ cell a 2×2×2 one moved a level and two barriers by under 0.01 eV (about 1% of a barrier).", "barrier_eV": 0.4}], "zero-point_change_eV": -0.01, "rates": {"100 °C": {"prefactor_THz": 7.4, "log10_of_the_rate_per_second": {"r²SCAN": 7.8, "HSE06": 7.7, "DD-PBE0": 7.7, "HISS": 7.1, "HSE06, relaxed": 7.7}, "range_in_decades": 0.7, "H's_rate_over_D's": 0.9}, "250 °C": {"prefactor_THz": 7.7, "log10_of_the_rate_per_second": {"r²SCAN": 9.2, "HSE06": 9.2, "DD-PBE0": 9.2, "HISS": 8.8, "HSE06, relaxed": 9.2}, "range_in_decades": 0.5, "H's_rate_over_D's": 1.0}, "400 °C": {"prefactor_THz": 7.9, "log10_of_the_rate_per_second": {"r²SCAN": 10.1, "HSE06": 10.0, "DD-PBE0": 10.1, "HISS": 9.7, "HSE06, relaxed": 10.0}, "range_in_decades": 0.4, "H's_rate_over_D's": 1.0}}}, {"hop": "from H on metal to a hydroxyl", "saddles_on_the_way": 1, "H_moves_Å": [2.58], "film's_change": {"furthest_move": "Sn by 0.18 Å"}, "saddle": {"its_unstable_mode_moves_most": "H", "hydrogen": [{"nearest_O_Å": 1.554, "its_metals": "In at 2.21 Å (5 O)", "Bader_charge_e": -0.05}], "atoms_within_3.5_Å_of_the_moving_H_xyz": "H 0.00 0.00 0.00; O 0.38 -0.67 1.35; In -0.30 -0.62 -2.10; In -1.55 1.85 0.44; O 1.45 -1.78 -0.88; O 0.49 2.42 0.80; O -1.49 -2.02 -0.88; In -1.45 -1.78 1.46; O -1.94 0.37 1.93; Sn 2.13 -1.68 1.15; O 3.13 0.08 0.93; In 1.23 2.82 -1.25; O -3.24 0.93 -0.30", "imaginary_wavenumber_cm⁻¹": 1414}, "end": {"hydrogen_is": "a hydroxyl", "hydrogen": [{"nearest_O_Å": 0.975, "next_O_Å": 2.18, "between_those_O_Å": 3.06, "nearest_O's_metals": "Sn at 2.10 Å (6 O), In at 2.22 Å (6 O), In at 2.31 Å (6 O)", "Bader_charge_e": 0.59}], "trapped_electrons": {"of_the_highest_filled_level": "In with 5 O has 14% (and gains 0.49 e), In with 5 O has 5% (and gains 0.20 e), In with 5 O has 4% (and gains 0.14 e)", "closest_of_those_metals": "In–In at 3.36 Å, against 3.22 in the perfect film"}}, "end_over_the_start_eV": {"r²SCAN": 0.0, "HSE06": 0.06, "DD-PBE0": 0.09, "HISS": 0.49, "HSE06, relaxed": 0.04}, "barrier_eV": {"r²SCAN": 1.55, "HSE06": 1.7, "DD-PBE0": 1.7, "HISS": 2.08, "HSE06, relaxed": 1.7}, "barrier's_range_across_methods": {"eV": 0.52, "percent_of_their_mean": 30}, "zero-point_change_eV": -0.09, "rates": {"100 °C": {"prefactor_THz": 2600.0, "log10_of_the_rate_per_second": {"r²SCAN": -5.6, "HSE06": -7.5, "DD-PBE0": -7.5, "HISS": -12.6, "HSE06, relaxed": -7.5}, "range_in_decades": 7.0, "H's_rate_over_D's": 5.1}, "250 °C": {"prefactor_THz": 570.0, "log10_of_the_rate_per_second": {"r²SCAN": -0.2, "HSE06": -1.6, "DD-PBE0": -1.6, "HISS": -5.2, "HSE06, relaxed": -1.6}, "range_in_decades": 5.0, "H's_rate_over_D's": 2.2}, "400 °C": {"prefactor_THz": 350.0, "log10_of_the_rate_per_second": {"r²SCAN": 2.9, "HSE06": 1.8, "DD-PBE0": 1.9, "HISS": -1.0, "HSE06, relaxed": 1.8}, "range_in_decades": 3.9, "H's_rate_over_D's": 1.8}}, "notes": ["At the end, in r²SCAN and HSE06, the highest filled level lies over the conduction edge or within 0.3 eV of it, so in a larger cell the band may take its electrons."]}, {"hop": "from H on metal to a hydroxyl", "saddles_on_the_way": 1, "H_moves_Å": [2.96], "film's_change": {"furthest_move": "O by 0.73 Å", "move_over_0.5_Å": "1 O", "bonds_broken": "1 In–O", "bonds_made": "1 In–O"}, "saddle": {"its_unstable_mode_moves_most": "H", "hydrogen": [{"nearest_O_Å": 1.55, "its_metals": "In at 1.82 Å (4 O)", "Bader_charge_e": 0.0}], "atoms_within_3.5_Å_of_the_moving_H_xyz": "H 0.00 0.00 0.00; O 0.90 -1.25 0.15; In -1.03 0.00 -1.50; O -0.16 -0.28 2.49; In 2.18 -0.36 -1.25; O -2.09 -1.51 -0.08; Sn 1.58 -1.22 2.16; O 1.78 1.84 -1.49; O -0.29 -1.78 -2.40; O 2.55 0.55 1.84; In -2.01 -1.25 2.26; O -0.18 2.88 1.57; O -0.20 0.68 -3.33; In 0.68 -3.15 -1.13; In 0.63 3.33 -0.44", "imaginary_wavenumber_cm⁻¹": 1228}, "end": {"hydrogen_is": "a hydroxyl", "hydrogen": [{"nearest_O_Å": 0.982, "next_O_Å": 1.91, "between_those_O_Å": 2.86, "nearest_O's_metals": "Sn at 2.15 Å (6 O), In at 2.24 Å (6 O), In at 2.32 Å (6 O)", "Bader_charge_e": 0.6}], "trapped_electrons": {"of_the_highest_filled_level": "In with 4 O has 24% (and gains 0.81 e), In with 5 O has 6% (and gains 0.16 e), In with 5 O has 4% (and gains 0.11 e)", "closest_of_those_metals": "In–In at 3.32 Å, against 3.22 in the perfect film"}}, "end_over_the_start_eV": {"r²SCAN": -0.13, "HSE06": -0.19, "DD-PBE0": -0.17, "HISS": 0.03, "HSE06, relaxed": -0.17}, "barrier_eV": {"r²SCAN": 1.59, "HSE06": 1.64, "DD-PBE0": 1.65, "HISS": 1.87, "HSE06, relaxed": 1.65}, "barrier's_range_across_methods": {"eV": 0.28, "percent_of_their_mean": 17}, "zero-point_change_eV": -0.03, "rates": {"100 °C": {"prefactor_THz": 93.0, "log10_of_the_rate_per_second": {"r²SCAN": -7.5, "HSE06": -8.2, "DD-PBE0": -8.3, "HISS": -11.3, "HSE06, relaxed": -8.4}, "range_in_decades": 3.8, "H's_rate_over_D's": 2.7}, "250 °C": {"prefactor_THz": 45.0, "log10_of_the_rate_per_second": {"r²SCAN": -1.7, "HSE06": -2.2, "DD-PBE0": -2.2, "HISS": -4.3, "HSE06, relaxed": -2.3}, "range_in_decades": 2.7, "H's_rate_over_D's": 1.8}, "400 °C": {"prefactor_THz": 36.0, "log10_of_the_rate_per_second": {"r²SCAN": 1.6, "HSE06": 1.3, "DD-PBE0": 1.2, "HISS": -0.4, "HSE06, relaxed": 1.2}, "range_in_decades": 2.1, "H's_rate_over_D's": 1.6}}}]}], "note_on_the_runs": "A run of rough relaxations has up to four, with the time of all and the steps of the longest.", "run_times": ["rough r²SCAN relaxations of a search, in our DFT code, 9 runs (153 atoms): 451 to 1,697 s each on 4 vCPUs (AMD EPYC, Intel Xeon).", "rough r²SCAN bands, with their saddles and descents, in our DFT code, 17 runs (153 atoms): 249 to 4,403 s each on 4 vCPUs (AMD EPYC, Intel Xeon).", "r²SCAN saddle search and single point, in our DFT code, 4 runs (153 atoms): 253 to 544 s each on 8 vCPUs (AMD EPYC, Intel Xeon).", "single points in HSE06, DD-PBE0, HISS, with the search for lower states, in our DFT code, 6 runs (153 atoms): 37 to 95 s each on one H100.", "HSE06 saddle search and single point, in our DFT code, 3 runs (153 atoms): 27 to 32 s each on one H100.", "r²SCAN relaxation and single point, in our DFT code, 3 runs (153 atoms): 154 to 504 s each on 8 vCPUs (AMD EPYC).", "HSE06 relaxation and single point, in our DFT code, 3 runs (153 atoms): 20 to 23 s each on one H100.", "the whole cell's rough r²SCAN force constants, by finite differences, in our DFT code, 4 runs (153 atoms): 150 to 159 s each on one H100.", "single point with r²SCAN, then the RPA, in our DFT code, 2 runs (153 atoms): 77 to 84 s each on one H100."]}